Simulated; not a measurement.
{"formula": "Ta10Ga6C", "space_group": "P-31m", "property": "plasma frequency and Fermi velocity", "method": {"name": "r²SCAN", "program": "The DFT code and BoltzTraP2 26.3.1", "known_error": "In our tests on 28 metals, its plasma frequencies missed the measured ones by 13% in the median and were mostly too high, most of all in the magnets Fe and FeSn, at 1.7 and 2.6 times the measured."}, "notes": ["BoltzTraP2 interpolated the bands from 256 irreducible k-points. The sums over the Fermi surface are at 300 K, without spin–orbit coupling. The plasma frequency is Drude's, unscreened. All electrons are taken to have one mean free path λ, which isn't calculated. Correlations that make electrons heavier are left out."], "values": {"plasma_frequency_eV": 3.15, "rms_fermi_velocity_1e5_m_per_s": 3.34, "resistivity_times_mean_free_path_1e-16_ohm_m2": 19.3, "lowest_plasma_frequency_eV": 2.1, "highest_plasma_frequency_eV": 4.58, "resistivity_times_mean_free_path_along_best_axis_1e-16_ohm_m2": 9.84, "resistivity_times_mean_free_path_along_worst_axis_1e-16_ohm_m2": 36.9}, "structure": {"cell": {"a": 7.682, "c": 5.259}, "sites": [["Ta", "2c", "1/3", "2/3", 0], ["Ta", "2d", "1/3", "2/3", 0.5], ["Ta", "6k", 0.2366, 0, 0.2494], ["Ga", "6k", 0.4013, 0, 0.7465], ["C", "1a", 0, 0, 0]], "relaxed_in": "r²SCAN", "starting_structure": "a guess, made by putting other elements into another crystal's structure, and relaxing or resizing it with learned potentials"}, "ground_state": {"method": "r²SCAN", "program": "dft", "energy_above_hull_meV_per_atom": 0, "magnetic_order": "none"}, "notes_on_the_results": {"notes": ["The plasma frequency is 2.10 eV in the ab plane and 4.58 along c, with a root mean square of 3.15. On their own k-mesh, these sums have 0.54 states per eV and atom at the Fermi level.", "The resistivity times λ is 36.9 × 10⁻¹⁶ Ω m² in the ab plane and 9.84 along c, with a harmonic mean of 19.3."]}, "run_times": {"this_property": ["r²SCAN single point with band energies, 5 runs (17 atoms, 200 k-points): from 9 s (bands at 44 k-points) to 37 s (bands at 320 k-points) on 16 vCPUs (AMD EPYC), summing to 1.9 min.", "BoltzTraP2, band interpolation and Boltzmann transport, 3 runs (17 atoms): from 2 s (6 bands, 44 irreducible k-points) to 4 s (7 bands, 256 irreducible k-points) on 4 vCPUs (AMD EPYC), summing to 9 s.", "Together these used 31 vCPU-minutes."]}}